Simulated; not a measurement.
{"series": "Reactions with BH3 in the gas: exchange of ligands, by its B–H, at a precursor's N(CH3)2", "what_changes": "the precursor, which may be a fragment of one or the product of its earlier exchanges, and may never have been made", "about": "These values are gathered from the members' own records, and the series may have further members that aren't given here. A pair of members is compared in the methods that have both. The methods disagree on it if two put it in opposite orders, each by more than any stated margin, and it's otherwise too close to tell if one is within that margin. Signs are counted likewise. A percentage is null where the mean size is within the margin. Agreement between methods doesn't show that they're right.", "quantities": [{"quantity": "the reaction's enthalpy at 298 K, in kJ/mol", "methods_and_checks": ["Single points in def2-TZVPD in PySCF, on ωB97X-D3(BJ) structures (or in a few cases ωB97X-V's) that the learned potential OrbMol-v2 proposed, with harmonic thermal terms. Each is one reaction of free molecules in the gas, which was listed by rule, and the pair may react faster in another way. Against measurements on small molecules, ωB97M-V missed three of our five marks. Its reaction enthalpies are off by 7 kJ/mol on average (8%) in 27 cases with no transition metal, which passed, and by 20 (24%) in 14 with one, which missed. Its 16 rates of abstraction are off threefold on average, which passed. Its 12 other rates are off twentyfold, and their changes between like cases by 106%, which missed. The worst are its only two of transition metals: Ti(NMe2)4 with NH3 is ten million times too slow, for no known reason, and Fe(CO)4 with H2, which changes spin, 20,000 times too fast. Its 20 activation energies are off by 7 kJ/mol (42%), which missed. In that order CCSD(T), which lacks that Ti case, is off by 6%, 16%, elevenfold, eightfold and 21%. Four more cases have no calculated rate. Nearly all the rates are of silanes and germanes, and none is of Mo, W, Ru, Rh or Ir, nor of an exchange between centres, a silylation, an addition to an oxo or a transfer of O."], "members": [{"member": "Al(N(CH3)2)3 + BH3 → AlH(N(CH3)2)2 + BH2N(CH3)2", "note": "Its own record has doubts.", "ωB97M-V": -91.8, "PW6B95-D3(BJ)": -95.5, "PBE0-D3(BJ)": -97.4, "r²SCAN-D4": -93.5}, {"member": "Hf(N(CH3)2)3Cp + BH3 → HfH(N(CH3)2)2Cp + BH2N(CH3)2 (Cp is cyclopentadienyl, C5H5)", "note": "Its own record has doubts.", "ωB97M-V": -82.8, "PW6B95-D3(BJ)": -85.1, "PBE0-D3(BJ)": -85.6, "r²SCAN-D4": -82.4}, {"member": "Hf(N(CH3)2)4 + BH3 → HfH(N(CH3)2)3 + BH2N(CH3)2", "note": "Its own record has doubts.", "ωB97M-V": -75.9, "PW6B95-D3(BJ)": -78.9, "PBE0-D3(BJ)": -76.6, "r²SCAN-D4": -75.6}, {"member": "Mo((CH3)3CN)2(N(CH3)2)2 + BH3 → MoH((CH3)3CN)2(N(CH3)2) + BH2N(CH3)2", "note": "Its own record has doubts.", "ωB97M-V": -119.6, "PW6B95-D3(BJ)": -115.8, "PBE0-D3(BJ)": -112.6, "r²SCAN-D4": -108.8}, {"member": "Mo(N(CH3)2)4 + BH3 → MoH(N(CH3)2)3 + BH2N(CH3)2 (MoH(N(CH3)2)3 as a triplet)", "note": "Its own record has doubts.", "ωB97M-V": -89.5, "PW6B95-D3(BJ)": -86.9, "PBE0-D3(BJ)": -95.3, "r²SCAN-D4": -97.6}, {"member": "Nb((CH3)3CN)(N(CH3)2)3 + BH3 → NbH((CH3)3CN)(N(CH3)2)2 + BH2N(CH3)2", "note": "Its own record has doubts.", "ωB97M-V": -83.7, "PW6B95-D3(BJ)": -82.1, "PBE0-D3(BJ)": -82.7, "r²SCAN-D4": -79.3}, {"member": "Nb(N(CH3)2)5 + BH3 → NbH(N(CH3)2)4 + BH2N(CH3)2", "note": "Its own record has doubts.", "ωB97M-V": -109.1, "PW6B95-D3(BJ)": -105.9, "PBE0-D3(BJ)": -115.7, "r²SCAN-D4": -103.4}, {"member": "Sb(N(CH3)2)3 + BH3 → SbH(N(CH3)2)2 + BH2N(CH3)2", "note": "Its own record has doubts.", "ωB97M-V": -153.2, "PW6B95-D3(BJ)": -156.7, "PBE0-D3(BJ)": -157.6, "r²SCAN-D4": -154.9}, {"member": "Sc(N(CH3)2)3 + BH3 → ScH(N(CH3)2)2 + BH2N(CH3)2", "note": "Its own record has doubts.", "ωB97M-V": -72.5, "PW6B95-D3(BJ)": -71.8, "PBE0-D3(BJ)": -71.4, "r²SCAN-D4": -67.7}, {"member": "Si(CH3)3(N(CH3)2) + BH3 → SiH(CH3)3 + BH2N(CH3)2", "note": "Its own record has doubts.", "ωB97M-V": -109.8, "PW6B95-D3(BJ)": -118.3, "PBE0-D3(BJ)": -116.8, "r²SCAN-D4": -116.2}, {"member": "SiH(N(CH3)2)3 + BH3 → SiH2(N(CH3)2)2 + BH2N(CH3)2", "note": "Its own record has doubts.", "ωB97M-V": -93.5, "PW6B95-D3(BJ)": -103.3, "PBE0-D3(BJ)": -101.3, "r²SCAN-D4": -100.2}, {"member": "SiH3N(CH3)2 + BH3 → SiH4 + BH2N(CH3)2", "ωB97M-V": -123.4, "PW6B95-D3(BJ)": -129.0, "PBE0-D3(BJ)": -128.3, "r²SCAN-D4": -128.7}, {"member": "Sn(N(CH3)2)4 + BH3 → SnH(N(CH3)2)3 + BH2N(CH3)2", "note": "Its own record has doubts.", "ωB97M-V": -164.7, "PW6B95-D3(BJ)": -170.4, "PBE0-D3(BJ)": -170.9, "r²SCAN-D4": -169.9}, {"member": "Ta((CH3)3CN)(N(CH3)2)3 + BH3 → TaH((CH3)3CN)(N(CH3)2)2 + BH2N(CH3)2", "note": "Its own record has doubts.", "ωB97M-V": -78.9, "PW6B95-D3(BJ)": -78.5, "PBE0-D3(BJ)": -80.1, "r²SCAN-D4": -77.3}, {"member": "Ta(N(CH3)2)5 + BH3 → TaH(N(CH3)2)4 + BH2N(CH3)2", "note": "Its own record has doubts.", "ωB97M-V": -102.4, "PW6B95-D3(BJ)": -101.5, "PBE0-D3(BJ)": -109.2, "r²SCAN-D4": -103.4}, {"member": "Ti(N(CH3)2)2Cl2 + BH3 → TiH(N(CH3)2)Cl2 + BH2N(CH3)2", "ωB97M-V": -47.4, "PW6B95-D3(BJ)": -42.7, "PBE0-D3(BJ)": -40.8, "r²SCAN-D4": -33.5}, {"member": "Ti(N(CH3)2)3Cp + BH3 → TiH(N(CH3)2)2Cp + BH2N(CH3)2 (Cp is cyclopentadienyl, C5H5)", "note": "Its own record has doubts.", "ωB97M-V": -99.2, "PW6B95-D3(BJ)": -97.5, "PBE0-D3(BJ)": -96.7, "r²SCAN-D4": -88.6}, {"member": "Ti(N(CH3)2)4 + BH3 → TiH(N(CH3)2)3 + BH2N(CH3)2", "note": "Its own record has doubts.", "ωB97M-V": -77.2, "PW6B95-D3(BJ)": -77.5, "PBE0-D3(BJ)": -73.2, "r²SCAN-D4": -69.5}, {"member": "V(N(CH3)2)4 + BH3 → VH(N(CH3)2)3 + BH2N(CH3)2", "note": "Its own record has doubts.", "ωB97M-V": -74.2, "PW6B95-D3(BJ)": -72.9, "PBE0-D3(BJ)": -71.5, "r²SCAN-D4": -66.0}, {"member": "W((CH3)3CN)2(N(CH3)2)2 + BH3 → WH((CH3)3CN)2(N(CH3)2) + BH2N(CH3)2", "note": "Its own record has doubts.", "ωB97M-V": -108.7, "PW6B95-D3(BJ)": -107.3, "PBE0-D3(BJ)": -105.0, "r²SCAN-D4": -102.6}, {"member": "Zr(N(CH3)2)4 + BH3 → ZrH(N(CH3)2)3 + BH2N(CH3)2", "note": "Its own record has doubts.", "ωB97M-V": -77.1, "PW6B95-D3(BJ)": -78.8, "PBE0-D3(BJ)": -76.0, "r²SCAN-D4": -74.9}], "agreement": {"margin": 4.0, "all methods": {"on_each_member's_sign": {"agree": 21, "disagree": 0}, "on_each_pair's_order": {"agree": 173, "disagree": 6, "too_close_to_tell": 31}}, "PW6B95-D3(BJ) against ωB97M-V": {"on_each_member's_sign": {"agree": 21, "disagree": 0}, "on_each_pair's_order": {"agree": 179, "disagree": 1, "too_close_to_tell": 30}, "mean_difference": -1.04, "mean_absolute_difference_as_percent_of_the_mean_size": 3.3, "mean_absolute_difference_in_changes_between_members_as_percent_of_their_mean_size": 15.1}, "PBE0-D3(BJ) against ωB97M-V": {"on_each_member's_sign": {"agree": 21, "disagree": 0}, "on_each_pair's_order": {"agree": 179, "disagree": 3, "too_close_to_tell": 28}, "mean_difference": -1.43, "mean_absolute_difference_as_percent_of_the_mean_size": 4.4, "mean_absolute_difference_in_changes_between_members_as_percent_of_their_mean_size": 18.4}, "r²SCAN-D4 against ωB97M-V": {"on_each_member's_sign": {"agree": 21, "disagree": 0}, "on_each_pair's_order": {"agree": 177, "disagree": 4, "too_close_to_tell": 29}, "mean_difference": 1.93, "mean_absolute_difference_as_percent_of_the_mean_size": 5.5, "mean_absolute_difference_in_changes_between_members_as_percent_of_their_mean_size": 24.7}}}, {"quantity": "the enthalpy of the fastest path's highest saddle over the free reactants at 298 K, in kJ/mol", "methods_and_checks": ["Single points in def2-TZVPD in PySCF, on ωB97X-D3(BJ) structures (or in a few cases ωB97X-V's) that the learned potential OrbMol-v2 proposed, with harmonic thermal terms. Each is one reaction of free molecules in the gas, which was listed by rule, and the pair may react faster in another way. Against measurements on small molecules, ωB97M-V missed three of our five marks. Its reaction enthalpies are off by 7 kJ/mol on average (8%) in 27 cases with no transition metal, which passed, and by 20 (24%) in 14 with one, which missed. Its 16 rates of abstraction are off threefold on average, which passed. Its 12 other rates are off twentyfold, and their changes between like cases by 106%, which missed. The worst are its only two of transition metals: Ti(NMe2)4 with NH3 is ten million times too slow, for no known reason, and Fe(CO)4 with H2, which changes spin, 20,000 times too fast. Its 20 activation energies are off by 7 kJ/mol (42%), which missed. In that order CCSD(T), which lacks that Ti case, is off by 6%, 16%, elevenfold, eightfold and 21%. Four more cases have no calculated rate. Nearly all the rates are of silanes and germanes, and none is of Mo, W, Ru, Rh or Ir, nor of an exchange between centres, a silylation, an addition to an oxo or a transfer of O."], "members": [{"member": "Hf(N(CH3)2)3Cp + BH3 → HfH(N(CH3)2)2Cp + BH2N(CH3)2 (Cp is cyclopentadienyl, C5H5)", "note": "Its own record has doubts.", "ωB97M-V": -121.8, "PW6B95-D3(BJ)": -130.1, "PBE0-D3(BJ)": -137.2, "r²SCAN-D4": -130.4}, {"member": "Hf(N(CH3)2)4 + BH3 → HfH(N(CH3)2)3 + BH2N(CH3)2", "note": "Its own record has doubts.", "ωB97M-V": -108.4, "PW6B95-D3(BJ)": -119.7, "PBE0-D3(BJ)": -125.2, "r²SCAN-D4": -121.6}, {"member": "Mo((CH3)3CN)2(N(CH3)2)2 + BH3 → MoH((CH3)3CN)2(N(CH3)2) + BH2N(CH3)2", "note": "Its own record has doubts.", "ωB97M-V": -112.5, "PW6B95-D3(BJ)": -113.2, "PBE0-D3(BJ)": -113.0, "r²SCAN-D4": -106.6}, {"member": "Mo(N(CH3)2)4 + BH3 → MoH(N(CH3)2)3 + BH2N(CH3)2 (MoH(N(CH3)2)3 as a triplet)", "note": "Its own record has doubts.", "ωB97M-V": -93.4, "PW6B95-D3(BJ)": -98.3, "PBE0-D3(BJ)": -94.8, "r²SCAN-D4": -93.9}, {"member": "Nb(N(CH3)2)5 + BH3 → NbH(N(CH3)2)4 + BH2N(CH3)2", "note": "Its own record has doubts.", "ωB97M-V": -116.2, "PW6B95-D3(BJ)": -119.7, "PBE0-D3(BJ)": -127.8, "r²SCAN-D4": -119.6}, {"member": "Sb(N(CH3)2)3 + BH3 → SbH(N(CH3)2)2 + BH2N(CH3)2", "note": "Its own record has doubts.", "ωB97M-V": -101.9, "PW6B95-D3(BJ)": -112.1, "PBE0-D3(BJ)": -119.9, "r²SCAN-D4": -115.9}, {"member": "Si(CH3)3(N(CH3)2) + BH3 → SiH(CH3)3 + BH2N(CH3)2", "note": "Its own record has doubts.", "ωB97M-V": -34.2, "PW6B95-D3(BJ)": -44.7, "PBE0-D3(BJ)": -50.3, "r²SCAN-D4": -45.8}, {"member": "SiH(N(CH3)2)3 + BH3 → SiH2(N(CH3)2)2 + BH2N(CH3)2", "note": "Its own record has doubts.", "ωB97M-V": -39.4, "PW6B95-D3(BJ)": -51.3, "PBE0-D3(BJ)": -56.3, "r²SCAN-D4": -52.2}, {"member": "Sn(N(CH3)2)4 + BH3 → SnH(N(CH3)2)3 + BH2N(CH3)2", "note": "Its own record has doubts.", "ωB97M-V": -109.8, "PW6B95-D3(BJ)": -118.3, "PBE0-D3(BJ)": -122.9, "r²SCAN-D4": -120.7}, {"member": "Ta((CH3)3CN)(N(CH3)2)3 + BH3 → TaH((CH3)3CN)(N(CH3)2)2 + BH2N(CH3)2", "note": "Its own record has doubts.", "ωB97M-V": -84.0, "PW6B95-D3(BJ)": -89.7, "PBE0-D3(BJ)": -87.6, "r²SCAN-D4": -84.4}, {"member": "Ta(N(CH3)2)5 + BH3 → TaH(N(CH3)2)4 + BH2N(CH3)2", "note": "Its own record has doubts.", "ωB97M-V": -107.2, "PW6B95-D3(BJ)": -111.5, "PBE0-D3(BJ)": -117.1, "r²SCAN-D4": -109.8}, {"member": "Ti(N(CH3)2)3Cp + BH3 → TiH(N(CH3)2)2Cp + BH2N(CH3)2 (Cp is cyclopentadienyl, C5H5)", "note": "Its own record has doubts.", "ωB97M-V": -93.0, "PW6B95-D3(BJ)": -105.2, "PBE0-D3(BJ)": -107.4, "r²SCAN-D4": -102.7}, {"member": "Ti(N(CH3)2)4 + BH3 → TiH(N(CH3)2)3 + BH2N(CH3)2", "note": "Its own record has doubts.", "ωB97M-V": -81.0, "PW6B95-D3(BJ)": -90.7, "PBE0-D3(BJ)": -89.4, "r²SCAN-D4": -85.0}, {"member": "V(N(CH3)2)4 + BH3 → VH(N(CH3)2)3 + BH2N(CH3)2", "note": "Its own record has doubts.", "ωB97M-V": -7.6, "PW6B95-D3(BJ)": -9.5, "PBE0-D3(BJ)": -6.9, "r²SCAN-D4": -6.4}, {"member": "W((CH3)3CN)2(N(CH3)2)2 + BH3 → WH((CH3)3CN)2(N(CH3)2) + BH2N(CH3)2", "note": "Its own record has doubts.", "ωB97M-V": -98.8, "PW6B95-D3(BJ)": -101.3, "PBE0-D3(BJ)": -101.2, "r²SCAN-D4": -96.8}, {"member": "Zr(N(CH3)2)4 + BH3 → ZrH(N(CH3)2)3 + BH2N(CH3)2", "note": "Its own record has doubts.", "ωB97M-V": -86.5, "PW6B95-D3(BJ)": -93.9, "PBE0-D3(BJ)": -91.2, "r²SCAN-D4": -87.9}], "agreement": {"margin": 4.0, "all methods": {"on_each_member's_sign": {"agree": 16, "disagree": 0}, "on_each_pair's_order": {"agree": 98, "disagree": 5, "too_close_to_tell": 17}}, "PW6B95-D3(BJ) against ωB97M-V": {"on_each_member's_sign": {"agree": 16, "disagree": 0}, "on_each_pair's_order": {"agree": 102, "disagree": 1, "too_close_to_tell": 17}, "mean_difference": -7.09, "mean_absolute_difference_as_percent_of_the_mean_size": 8.1, "mean_absolute_difference_in_changes_between_members_as_percent_of_their_mean_size": 12.9}, "PBE0-D3(BJ) against ωB97M-V": {"on_each_member's_sign": {"agree": 16, "disagree": 0}, "on_each_pair's_order": {"agree": 102, "disagree": 4, "too_close_to_tell": 14}, "mean_difference": -9.53, "mean_absolute_difference_as_percent_of_the_mean_size": 11.0, "mean_absolute_difference_in_changes_between_members_as_percent_of_their_mean_size": 22.5}, "r²SCAN-D4 against ωB97M-V": {"on_each_member's_sign": {"agree": 16, "disagree": 0}, "on_each_pair's_order": {"agree": 100, "disagree": 4, "too_close_to_tell": 16}, "mean_difference": -5.25, "mean_absolute_difference_as_percent_of_the_mean_size": 7.3, "mean_absolute_difference_in_changes_between_members_as_percent_of_their_mean_size": 21.3}}}]}